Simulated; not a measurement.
{"material": "P-6m2 ZrTe(11-20) on P3₁21 Te(10-10)", "family": "metals on semiconductors and insulators", "design": {"substrate": "Te", "film": "ZrTe", "fit": 1}, "method": "One abrupt interface between two stoichiometric slabs in vacuum, at 0 K, with the film strained to the substrate. Indices are on the axes of each space group's standard setting. Each crystal was relaxed beforehand in r²SCAN+rVV10 in VASP. The learned potential PET-MAD ranked its faces and endings, and with D3 chose the arrangement, and but for magnetic metals and some other magnets set the film's thinning and inner displacements and each slab's far face, which DFT holds as they are. r²SCAN+rVV10 in our DFT code (PAW, 480 eV, dipole correction) relaxed up to 6 Å on each side of the interface, and the same atoms of each slab alone, for up to three pairs of endings. The values are those of the pair with the highest work of separation less the cost of its two cuts, which is the potential's less what the bare slabs gain in DFT. Band edges are those of the unstrained bulk crystals in HSE06, plus any spin–orbit shift from r²SCAN in VASP, lined up by the atoms' potentials in each slab's middle, and followed to the interface along any field there.", "check_against_measurements": {"summary": "The barriers were compared with published measurements on 249 pairs, whatever face was measured and with a pair's two barriers related by its measured gap, and were 0.45 eV off for electrons and 0.53 for holes (root mean square), with the largest misses on wide gaps. Their differences between two substrates under one metal beat predicting none, though for electrons only narrowly without the gaps of over 5 eV, but those between two metals on one substrate didn't: they were 0.44 eV off against 0.38, though 70% of those measured at 0.2 eV or more had the right sign. The works were compared with those of 62 pairs, mostly from liquid drops on ceramics or glass and then raised by 28% (the median by which the solid metals' calculated surface energies exceed their liquids' measured surface tensions), and were 0.76 J/m² too high on average, most of all on nitrides, SiC and diamond, and their differences were worse than predicting none (1.04 against 0.54 J/m²). The dipole is unchecked. Where two metals' barriers were calculated to differ by 0.65 eV or more, the measured difference was typically a third of that, so a ranking of metals is the calculation's, and may not hold in real contacts. The 25 electron barriers that were calculated at 0.6 eV or less, with 1.5 eV or more for holes, were 0.5 eV too low on average. About a fifth of the library was added after this comparison: most of its magnets, ordered alloys and semimetals, every crystal of over 24 atoms, and those with Pr, Nd or a noble gas. Eleven electron barriers with those metals, seven of them Cr's, were then 0.77 eV off, or 0.43 without Cr on BN, which was 2.2 eV too low. Three more were stopped unfinished.", "properties": {"electron barrier": {"bar": "missed, with an error in a change of substrate of 0.63 eV, against a bar of 0.40 and 1.31 for predicting no change", "least_change_taken_as_resolved": "0.65 eV"}, "hole barrier": {"bar": "missed, with an error in a change of substrate of 0.80 eV, against a bar of 0.40 and 1.71 for predicting no change", "least_change_taken_as_resolved": "0.8 eV"}}, "failed": {"a barrier's change between two metals on one substrate": "an error of 0.44 eV, against a bar of 0.40 and 0.38 for predicting no change", "work of separation": "an error in a change of 1.04 J/m², against a bar of 0.45 and 0.54 for predicting no change"}}, "known_limit": "Against measurements of liquid metals on crystals with a gap, this method's works of separation did worse than predicting no change. They are those of ideal, clean faces, and can be many times the measured ones, above all on diamond, SiC and nitrides.", "warnings": ["Nothing tests how far the two crystals would react in time, or whether this interface could be grown. Other faces, endings or oxygen contents can give very different values."], "caution": "Some of these results are doubtful; see the notes after them.", "substrate": {"formula": "Te", "space_group": "P3_121", "lattice_lengths_A": [4.467, 4.467, 5.95], "face": "(10-10)", "cells_in_the_ending": 1, "outer_planes_before_relaxing": "Te, Te at 1.0 Å, Te at 2.1 Å", "hse06_gap_eV": 0.41, "r2scan_rvv10_gap_without_spin_orbit_coupling_eV": 0.34, "spin_orbit_coupling_included": true, "bare_ionisation_energy_eV": 4.7, "bare_electron_affinity_eV": 4.29}, "film": {"formula": "ZrTe", "space_group": "P-6m2", "lattice_lengths_A": [3.785, 3.785, 3.873], "face": "(11-20)", "cells_in_the_ending": 1, "outer_planes_before_relaxing": "ZrTe, ZrTe at 1.9 Å", "on_the_relaxed_bare_face": "each element's outermost atom lies at a depth of 0.0 Å for Te and 0.9 Å for Zr", "note": "The lattice lengths are the unstrained crystal's, and the bare levels the strained film's.", "bare_work_function_eV": 3.7}, "fit": "6 cells of ZrTe(11-20) on 6 of Te(10-10), with [0001] along [0001], in 159.5 Å² and 192 atoms; the film is strained by +2.4% and +2.2% in the plane and −2.0% along its normal", "values": {"electron_barrier_eV": 0.46, "hole_barrier_eV": -0.05, "work_of_separation_J_per_m2": 1.1, "shortest_distance_across_A": 2.78, "interface_dipole_eV": -1.05}, "standard_errors": {"electron_barrier_eV": 0.2, "hole_barrier_eV": 0.2, "interface_dipole_eV": 0.2}, "definitions": {"electron_barrier_eV": "The substrate's conduction edge less the Fermi level.", "hole_barrier_eV": "The Fermi level less the substrate's valence edge.", "work_of_separation_J_per_m2": "The energy to part the interface into two relaxed slabs, with the film still strained.", "shortest_distance_across_A": "The shortest distance between an atom of the substrate and one of the film.", "interface_dipole_eV": "How far joining raises the film's levels against the substrate's, from where a common vacuum level puts them.", "standard_errors": "Rough allowances for tied endings, a field in a slab, charge in r²SCAN's bands or a semimetal's gap on the k-mesh. They aren't statistical, and leave out the method's own error."}, "search": ["the learned potential PET-MAD, with D3's dispersion, relaxed 32 placings, and has a work of separation of 1.19 J/m² for this one", "Te ends, before relaxing and in one cell of its face, in Te, Te at 1.0 Å, Te at 2.1 Å", "ZrTe ends, before relaxing and in one cell of its face, in ZrTe, ZrTe at 1.9 Å"], "other_endings": [], "bonding": "shortest distance across 2.78 Å (Zr–Te, the film's atom first); contacts within 1.17 times their covalent radii and 0.7 Å of both atoms' shortest: Zr–Te 9.4 per nm² at 2.78–3.18 Å, Te–Te 0.6 per nm² at 3.17 Å", "structure": {"cell_A": [[0.0, 11.901, 0.0], [-13.4, 0.0, 0.0], [0.0, 0.0, 50.4]], "symbols": "Te Te Te Te Te Te Te Te Te Te Te Te Te Te Te Te Te Te Te Te Te Te Te Te Te Te Te Te Te Te Te Te Te Te Te Te Te Te Te Te Te Te Te Te Te Te Te Te Te Te Te Te Te Te Te Te Te Te Te Te Te Te Te Te Te Te Te Te Te Te Te Te Te Te Te Te Te Te Te Te Te Te Te Te Te Te Te Te Te Te Te Te Te Te Te Te Te Te Te Te Te Te Te Te Te Te Te Te Zr Te Zr Te Zr Te Zr Te Zr Te Zr Te Zr Te Zr Te Zr Te Zr Te Zr Te Zr Te Zr Te Zr Te Zr Te Zr Te Zr Te Zr Te Zr Te Zr Te Zr Te Zr Te Zr Te Zr Te Zr Te Zr Te Zr Te Zr Te Zr Te Zr Te Zr Te Zr Te Zr Te Zr Te Zr Te Zr Te Zr Te Zr Te Zr Te Zr Te Zr Te Zr Te", "substrate_atoms": 108, "positions_from_the_learned_potential_A": [[-6.18, 11.79, 7.4], [-7.86, 1.9, 8.32], [-6.12, 3.88, 9.43], [-8.36, 11.89, 11.33], [-5.65, 1.98, 12.34], [-8.34, 3.97, 13.36], [-6.11, 0.0, 15.18], [-7.88, 1.98, 16.21], [-6.11, 3.97, 17.23], [-8.34, 0.0, 19.05], [-5.65, 1.98, 20.07], [-8.34, 3.97, 21.1], [-6.11, 0.0, 22.92], [-7.88, 1.98, 23.94], [-6.15, 3.98, 24.96], [-8.63, 11.63, 26.84], [-6.64, 1.64, 29.58], [-7.93, 4.0, 30.3], [-6.18, 5.84, 7.4], [-7.86, 7.85, 8.32], [-6.12, 9.83, 9.43], [-8.36, 5.94, 11.33], [-5.65, 7.93, 12.34], [-8.34, 9.92, 13.36], [-6.11, 5.95, 15.18], [-7.88, 7.93, 16.21], [-6.11, 9.92, 17.23], [-8.34, 5.95, 19.05], [-5.65, 7.93, 20.07], [-8.34, 9.92, 21.1], [-6.11, 5.95, 22.92], [-7.88, 7.93, 23.94], [-6.08, 9.86, 24.92], [-8.67, 5.66, 26.84], [-5.7, 7.16, 28.68], [-7.08, 9.85, 29.84], [-1.72, 11.79, 7.4], [-3.4, 1.9, 8.32], [-1.65, 3.88, 9.43], [-3.89, 11.89, 11.33], [-1.18, 1.98, 12.34], [-3.87, 3.97, 13.36], [-1.64, 0.0, 15.18], [-3.42, 1.98, 16.21], [-1.64, 3.97, 17.23], [-3.87, 0.0, 19.05], [-1.18, 1.98, 20.07], [-3.87, 3.97, 21.1], [-1.64, 0.0, 22.92], [-3.42, 1.98, 23.94], [-1.69, 4.01, 25.02], [-4.71, 0.63, 26.4], [-2.67, 1.91, 27.81], [-4.63, 3.9, 28.52], [-1.72, 5.84, 7.4], [-3.4, 7.85, 8.32], [-1.65, 9.83, 9.43], [-3.89, 5.94, 11.33], [-1.18, 7.93, 12.34], [-3.87, 9.92, 13.36], [-1.64, 5.95, 15.18], [-3.42, 7.93, 16.21], [-1.64, 9.92, 17.23], [-3.87, 5.95, 19.05], [-1.18, 7.93, 20.07], [-3.87, 9.92, 21.1], [-1.64, 5.95, 22.92], [-3.42, 7.93, 23.94], [-1.68, 9.92, 24.93], [-3.48, 6.13, 27.29], [-0.26, 6.0, 29.68], [-4.69, 10.84, 28.69], [-10.65, 11.79, 7.4], [-12.33, 1.9, 8.32], [-10.58, 3.88, 9.43], [-12.83, 11.89, 11.33], [-10.12, 1.98, 12.34], [-12.81, 3.97, 13.36], [-10.57, 0.0, 15.18], [-12.35, 1.98, 16.21], [-10.57, 3.97, 17.23], [-12.81, 0.0, 19.05], [-10.12, 1.98, 20.07], [-12.81, 3.97, 21.1], [-10.57, 0.0, 22.92], [-12.35, 1.98, 23.94], [-10.52, 3.97, 25.11], [-12.34, 0.13, 28.6], [-10.16, 1.87, 27.51], [-13.19, 3.0, 29.13], [-10.65, 5.84, 7.4], [-12.33, 7.85, 8.32], [-10.58, 9.83, 9.43], [-12.83, 5.94, 11.33], [-10.12, 7.93, 12.34], [-12.81, 9.92, 13.36], [-10.57, 5.95, 15.18], [-12.35, 7.93, 16.21], [-10.57, 9.92, 17.23], [-12.81, 5.95, 19.05], [-10.12, 7.93, 20.07], [-12.81, 9.92, 21.1], [-10.57, 5.95, 22.92], [-12.35, 7.93, 23.94], [-10.46, 10.07, 25.17], [-12.9, 6.82, 26.84], [-10.4, 7.69, 27.58], [-0.35, 9.65, 29.73], [-5.2, 3.81, 42.09], [-3.3, 5.79, 43.0], [-2.47, 3.8, 40.81], [-0.21, 5.79, 40.86], [-5.76, 3.8, 38.94], [-3.57, 5.79, 38.96], [-2.48, 3.8, 37.1], [-0.27, 5.79, 37.1], [-5.83, 3.8, 35.22], [-3.63, 5.76, 35.27], [-2.47, 3.8, 33.45], [-0.23, 5.81, 33.4], [-12.29, 3.94, 31.6], [-3.38, 5.83, 31.47], [-11.9, 3.81, 42.09], [-10.0, 5.79, 43.0], [-9.17, 3.8, 40.81], [-6.91, 5.79, 40.86], [-12.46, 3.8, 38.94], [-10.27, 5.79, 38.96], [-9.18, 3.8, 37.1], [-6.97, 5.79, 37.1], [-12.52, 3.8, 35.25], [-10.28, 5.75, 35.19], [-9.15, 3.8, 33.2], [-6.85, 5.84, 33.28], [-5.39, 3.69, 31.55], [-10.19, 5.97, 31.36], [-5.2, 7.77, 42.09], [-3.3, 9.75, 43.0], [-2.47, 7.77, 40.81], [-0.21, 9.76, 40.86], [-5.76, 7.77, 38.94], [-3.57, 9.75, 38.96], [-2.48, 7.77, 37.1], [-0.27, 9.75, 37.1], [-5.82, 7.76, 35.27], [-3.64, 9.75, 35.28], [-2.48, 7.75, 33.52], [-0.24, 9.75, 33.45], [-12.43, 7.86, 31.58], [-3.35, 9.7, 31.54], [-11.9, 7.77, 42.09], [-10.0, 9.75, 43.0], [-9.17, 7.77, 40.81], [-6.91, 9.76, 40.86], [-12.46, 7.77, 38.94], [-10.27, 9.75, 38.96], [-9.18, 7.77, 37.1], [-6.97, 9.75, 37.1], [-12.48, 7.76, 35.29], [-10.31, 9.76, 35.24], [-9.16, 7.79, 33.42], [-6.92, 9.77, 33.4], [-5.55, 7.85, 31.53], [-10.15, 9.74, 31.41], [-5.2, 11.74, 42.09], [-3.3, 1.82, 43.0], [-2.47, 11.74, 40.81], [-0.21, 1.82, 40.86], [-5.76, 11.74, 38.94], [-3.57, 1.82, 38.96], [-2.48, 11.74, 37.1], [-0.27, 1.82, 37.1], [-5.81, 11.74, 35.28], [-3.62, 1.83, 35.26], [-2.46, 11.72, 33.5], [-0.19, 1.81, 33.3], [-12.4, 11.58, 31.5], [-3.27, 1.72, 31.45], [-11.9, 11.74, 42.09], [-10.0, 1.82, 43.0], [-9.17, 11.74, 40.81], [-6.91, 1.82, 40.86], [-12.46, 11.74, 38.94], [-10.27, 1.82, 38.96], [-9.18, 11.74, 37.1], [-6.97, 1.82, 37.1], [-12.49, 11.76, 35.28], [-10.29, 1.86, 35.2], [-9.21, 11.75, 33.39], [-6.89, 1.78, 33.34], [-5.57, 11.7, 31.57], [-10.27, 1.72, 31.37]], "relaxed_positions_A": [[-6.18, 11.79, 7.4], [-7.86, 1.9, 8.32], [-6.12, 3.88, 9.43], [-8.36, 11.89, 11.33], [-5.65, 1.98, 12.34], [-8.34, 3.97, 13.36], [-6.11, 0.0, 15.18], [-7.88, 1.98, 16.21], [-6.11, 3.97, 17.23], [-8.34, 0.0, 19.05], [-5.65, 1.98, 20.07], [-8.34, 3.97, 21.1], [-6.11, 0.0, 22.92], [-7.88, 1.98, 23.94], [-6.15, 3.99, 24.94], [-8.62, 11.68, 26.86], [-6.62, 1.64, 29.55], [-7.93, 3.98, 30.3], [-6.18, 5.84, 7.4], [-7.86, 7.85, 8.32], [-6.12, 9.83, 9.43], [-8.36, 5.94, 11.33], [-5.65, 7.93, 12.34], [-8.34, 9.92, 13.36], [-6.11, 5.95, 15.18], [-7.88, 7.93, 16.21], [-6.11, 9.92, 17.23], [-8.34, 5.95, 19.05], [-5.65, 7.93, 20.07], [-8.34, 9.92, 21.1], [-6.11, 5.95, 22.92], [-7.88, 7.93, 23.94], [-6.09, 9.84, 24.91], [-8.73, 5.85, 26.98], [-5.58, 7.25, 28.67], [-7.11, 9.83, 29.86], [-1.72, 11.79, 7.4], [-3.4, 1.9, 8.32], [-1.65, 3.88, 9.43], [-3.89, 11.89, 11.33], [-1.18, 1.98, 12.34], [-3.87, 3.97, 13.36], [-1.64, 0.0, 15.18], [-3.42, 1.98, 16.21], [-1.64, 3.97, 17.23], [-3.87, 0.0, 19.05], [-1.18, 1.98, 20.07], [-3.87, 3.97, 21.1], [-1.64, 0.0, 22.92], [-3.42, 1.98, 23.94], [-1.67, 4.03, 25.0], [-4.66, 0.59, 26.32], [-2.72, 1.85, 27.81], [-4.63, 3.89, 28.49], [-1.72, 5.84, 7.4], [-3.4, 7.85, 8.32], [-1.65, 9.83, 9.43], [-3.89, 5.94, 11.33], [-1.18, 7.93, 12.34], [-3.87, 9.92, 13.36], [-1.64, 5.95, 15.18], [-3.42, 7.93, 16.21], [-1.64, 9.92, 17.23], [-3.87, 5.95, 19.05], [-1.18, 7.93, 20.07], [-3.87, 9.92, 21.1], [-1.64, 5.95, 22.92], [-3.42, 7.93, 23.94], [-1.64, 9.93, 24.9], [-3.38, 6.13, 27.36], [-0.21, 5.99, 29.62], [-4.72, 10.9, 28.73], [-10.65, 11.79, 7.4], [-12.33, 1.9, 8.32], [-10.58, 3.88, 9.43], [-12.83, 11.89, 11.33], [-10.12, 1.98, 12.34], [-12.81, 3.97, 13.36], [-10.57, 0.0, 15.18], [-12.35, 1.98, 16.21], [-10.57, 3.97, 17.23], [-12.81, 0.0, 19.05], [-10.12, 1.98, 20.07], [-12.81, 3.97, 21.1], [-10.57, 0.0, 22.92], [-12.35, 1.98, 23.94], [-10.6, 3.98, 25.04], [-12.28, 0.15, 28.56], [-10.16, 1.92, 27.6], [-13.21, 3.02, 29.16], [-10.65, 5.84, 7.4], [-12.33, 7.85, 8.32], [-10.58, 9.83, 9.43], [-12.83, 5.94, 11.33], [-10.12, 7.93, 12.34], [-12.81, 9.92, 13.36], [-10.57, 5.95, 15.18], [-12.35, 7.93, 16.21], [-10.57, 9.92, 17.23], [-12.81, 5.95, 19.05], [-10.12, 7.93, 20.07], [-12.81, 9.92, 21.1], [-10.57, 5.95, 22.92], [-12.35, 7.93, 23.94], [-10.44, 10.13, 25.19], [-12.91, 6.9, 26.58], [-10.48, 7.77, 27.67], [-0.37, 9.66, 29.72], [-5.13, 3.8, 42.1], [-3.23, 5.78, 43.01], [-2.4, 3.79, 40.82], [-0.14, 5.78, 40.87], [-5.69, 3.79, 38.96], [-3.5, 5.78, 38.97], [-2.41, 3.79, 37.11], [-0.2, 5.78, 37.11], [-5.76, 3.79, 35.23], [-3.58, 5.76, 35.29], [-2.46, 3.79, 33.44], [-0.21, 5.81, 33.41], [-12.28, 3.96, 31.61], [-3.4, 5.8, 31.48], [-11.83, 3.8, 42.1], [-9.93, 5.78, 43.01], [-9.1, 3.79, 40.82], [-6.84, 5.78, 40.87], [-12.39, 3.79, 38.96], [-10.2, 5.78, 38.97], [-9.11, 3.79, 37.11], [-6.9, 5.78, 37.11], [-12.45, 3.79, 35.26], [-10.22, 5.75, 35.21], [-9.12, 3.78, 33.25], [-6.83, 5.82, 33.31], [-5.41, 3.68, 31.54], [-10.17, 5.94, 31.39], [-5.13, 7.76, 42.1], [-3.23, 9.74, 43.01], [-2.4, 7.76, 40.82], [-0.14, 9.75, 40.87], [-5.69, 7.76, 38.96], [-3.5, 9.74, 38.97], [-2.41, 7.76, 37.11], [-0.2, 9.74, 37.11], [-5.77, 7.75, 35.28], [-3.59, 9.74, 35.3], [-2.47, 7.74, 33.5], [-0.2, 9.74, 33.43], [-12.42, 7.81, 31.53], [-3.41, 9.69, 31.56], [-11.83, 7.76, 42.1], [-9.93, 9.74, 43.01], [-9.1, 7.76, 40.82], [-6.84, 9.75, 40.87], [-12.39, 7.76, 38.96], [-10.2, 9.74, 38.97], [-9.11, 7.76, 37.11], [-6.9, 9.74, 37.11], [-12.43, 7.76, 35.29], [-10.25, 9.75, 35.25], [-9.13, 7.78, 33.4], [-6.89, 9.76, 33.42], [-5.57, 7.84, 31.55], [-10.18, 9.72, 31.4], [-5.13, 11.73, 42.1], [-3.23, 1.81, 43.01], [-2.4, 11.73, 40.82], [-0.14, 1.81, 40.87], [-5.69, 11.73, 38.96], [-3.5, 1.81, 38.97], [-2.41, 11.73, 37.11], [-0.2, 1.81, 37.11], [-5.75, 11.73, 35.29], [-3.56, 1.81, 35.28], [-2.46, 11.7, 33.48], [-0.16, 1.81, 33.31], [-12.4, 11.58, 31.47], [-3.29, 1.71, 31.46], [-11.83, 11.73, 42.1], [-9.93, 1.81, 43.01], [-9.1, 11.73, 40.82], [-6.84, 1.81, 40.87], [-12.39, 11.73, 38.96], [-10.2, 1.81, 38.97], [-9.11, 11.73, 37.11], [-6.9, 1.81, 37.11], [-12.44, 11.74, 35.27], [-10.24, 1.83, 35.23], [-9.21, 11.74, 33.36], [-6.86, 1.76, 33.37], [-5.57, 11.68, 31.58], [-10.29, 1.74, 31.41]], "largest_force_eV_per_A": 0.03}, "notes_on_the_results": {"warnings": ["The Fermi level has reached r²SCAN's own valence band, whose carriers hold it back, so the barriers are less sure. The edges are read just behind the relaxed atoms.", "A negative barrier's size isn't reliable, since the edges were corrected after the charge had settled, and the k-mesh misses the band's extremum. It means that there is little or no barrier, and that the other is about the gap.", "The joined cell has rearranged, moving an atom of Te in Te by 2.8 Å, and another search could end elsewhere.", "The crystals have begun to react or mix, and the values include that. These atoms have lost at least half of their shortest bonds to their own crystal, and are bonded to the other: 1 Te of Te (from Te to Zr)."]}, "run_times": ["structure search with the learned potential PET-MAD and D3 (192 atoms): 313 s on 16 vCPUs (AMD EPYC).", "r²SCAN+rVV10 potentials and edges of a bulk crystal in our DFT code (3 atoms): 4 s on 16 vCPUs (AMD EPYC).", "HSE06 band edges of a bulk crystal in our DFT code (3 atoms): 7 s on 16 vCPUs (AMD EPYC).", "r²SCAN+rVV10 relaxation of a slab in our DFT code, 3 runs (84 to 192 atoms): 129 to 1,250 s each on 16 vCPUs (Intel Xeon).", "r²SCAN+rVV10 single point of a slab in our DFT code (192 atoms): 787 s on 60 vCPUs (AMD EPYC).", "r²SCAN+rVV10 single point of a slab in our DFT code, 2 runs (84 to 108 atoms): 364 to 521 s each on 16 vCPUs (Intel Xeon)."]}